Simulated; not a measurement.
{"what": "One Ar atom of 50 eV hits a rearranged form of amorphous SiO₂ with F, along the normal, as an ion from a plasma would", "aimed_at": "point 2 of an evenly scattered sequence", "series": "Other records change one of the energy, the projectile, the angle, the aim and the surface.", "method": "Born–Oppenheimer dynamics on r²SCAN forces from plane-wave PAW DFT in VASP, at a cutoff of 400 eV, with the PAW files O_GW_new, Si_GW, H_GW, F_GW_new and Ar_GW, the Γ point, Gaussian smearing of 0.08 eV and no dipole correction. Our script moved the atoms by velocity Verlet, with a varying time step. The slab was relaxed in r²SCAN, to forces of 0.12 eV/Å, and starts at rest, with no thermal or zero-point motion. The Ar arrives as a neutral atom with 50 eV far from the surface, and stands for an ion that has been neutralised on its way in. The atoms at the slab's back are on weak springs, with friction and a mass of at least 16 daltons, so that they take up the shock as a deep solid would. Atoms over 6.8 Å to the side of the first contact have a weaker friction, which takes up what would have spread sideways, unless the projectile has touched them or they're off their sites. Spin-polarised states are tried as atoms come loose. They're also tried every 70 steps while a bond is broken. If a trial's state is lower, and the atom or group that gains the moment is loose, that gets the difference back as motion, having been pulled back by too high a state. Otherwise the difference is lost. Whatever comes clear of the slab is taken out of the cell, and its energy is corrected for the rest of its way by calculating it and the slab apart. The run ends 60 fs after the last atom had 1 eV or was on its way out, or at a limit of time or steps. It goes on for up to 510 fs after the hardest collision while a halogen, or a projectile heavier than He, is driven in and most of the energy is potential, since it may then rebound. If a bond has changed, an atom other than H is over 2 Å from its place, or the slab has gained or lost an atom, it's then relaxed with its back held, which is a sudden quench.", "surface": "The slab was cut from a glass that the learned potential PET-MAD-S 1.6 quenched from the melt, and that r²SCAN+rVV10 relaxed to zero stress. Its lower part is held, and the cut bonds there are capped with H or OH. That potential chose which silanols to condense, and annealed the top, and r²SCAN+rVV10 then chose among several forms. F took the place of every silanol's OH, and one Si bears two. This is one patch of 1.5 nm² of one glass, whose sites differ from each other and from other patches'. It has strained small rings, and hollows about 5 Å deep. Its highest filled level lies at its back. All that, and any count in its name, describes the surface as it was first made. A further search with nothing added, on learned potentials and then in DFT, found a rearranged form, which is the start here. Its energy against the first, in eV a cell, is -1.61 in r²SCAN+rVV10, -1.81 in RPBE and -1.60 in rev-vdW-DF2. Back bonds broken: 3 Si–O. New ones: 3 Si–O. A real surface needn't have this form. For this impact it was repeated sideways, to 2 times the area. The cell is Si₅₈O₁₀₈F₁₂H₁₂, over 290 Å², and 10.7 Å thick. Here only 38 atoms count as its back, and the rest are free.", "known_errors": "This is one trajectory, and no yield or mean. The first collision changes smoothly with the aim and the energy, but what leaves and what damage stays can change wholly with a shift of a few tenths of an Å, as a real surface's vibrations would bring. The surface is undamaged, where one under a plasma is soon disordered. The electrons stay in their ground state, so an ion's neutralisation energy and any heating of the electrons are left out. Along the part of its path that lies no more than 1 Å outside the slab, Lindhard and Scharff's formula puts the projectile's loss to them at 3.2 eV (6% of its energy), which is only a rough guide for so slow an atom, and ignores the slab's gap, which should lessen it. The usual cells' sizes and frictions were tested with the learned potential NEP89 and a ZBL repulsion, on 780 impacts of Ar at 25 to 75 eV on 13 surfaces, against cells of about 800 to 1,500 atoms, which for the amorphous ones were wider but no deeper. The projectile's fate was the same in 97%, and the energy that it kept differed by a mean 0.4% of the impact's. Where either cell lost an atom off its top, both lost as many in about 70%. The counts of broken bonds differed by 28% of their mean. This sort of impact hasn't been checked against measurements.", "doubts": ["Some of these results are doubtful; see the notes after them."], "depths": "Depths count down from the host's top, which is the highest atom of its own elements in the slab at rest, outside any loose molecule, and are negative above that. Bonds are judged by distance.", "first_atoms_near_the_line_of_flight_in_r²SCAN": [{"atom": "F", "depth_Å": 0.0, "off_the_line_by_Å": 0.81, "bonded_to": "1 Si", "its_shortest_bond_Å": 1.57, "Bader_charge_e": -0.82}, {"atom": "Si", "depth_Å": 1.33, "off_the_line_by_Å": 1.47, "bonded_to": "3 O and 1 F", "its_shortest_bond_Å": 1.57, "Bader_charge_e": 3.24}, {"atom": "O", "depth_Å": 2.56, "off_the_line_by_Å": 1.02, "bonded_to": "2 Si", "its_shortest_bond_Å": 1.62, "Bader_charge_e": -1.6}, {"atom": "Si", "depth_Å": 4.05, "off_the_line_by_Å": 1.54, "bonded_to": "4 O", "its_shortest_bond_Å": 1.59, "Bader_charge_e": 3.23}], "outcome_in_r²SCAN": "The Ar hasn't left by the end, when it's 0.4 Å beneath the host's top, with 0.2 eV of kinetic energy. Once relaxed it lies 0.2 Å beneath the host's top, 3.33 Å from the nearest O. Nothing leaves within 700 fs. Once relaxed, atoms of the slab that have moved by over 1 Å: 1 Si, 1 O and 1 F (the deepest began 1.5 Å beneath the host's top). The furthest move is 6.11 Å. Bonds between its remaining atoms that are broken: 1 Si–O and 1 Si–F. New ones: 1 Si–F (1.58 Å).", "the_trajectory_in_r²SCAN": {"fs": 700, "steps": 289, "the_projectile's_greatest_depth_Å": 5.19, "its_closest_approaches_Å": {"F": 1.45, "H": 3.06, "O": 1.85, "Si": 1.75}, "greatest_kinetic_energy_of_one_of_the_slab's_atoms_eV": {"O": {"in_the_trajectory": 4.05, "from_a_head-on_collision_of_two_free_atoms": 40.84}, "Si": {"in_the_trajectory": 5.87, "from_a_head-on_collision_of_two_free_atoms": 48.48}, "F": {"in_the_trajectory": 14.1, "from_a_head-on_collision_of_two_free_atoms": 43.68}}, "where_the_energy_is_at_the_end_eV": {"the_motion_of_all_that_left": 0.0, "the_motion_of_all_that_stayed": 6.0, "potential_energy": 7.9, "taken_up_by_friction": 37.79, "lost_by_the_total's_error": -1.69}, "some_steps": {"columns": ["fs", "the projectile's depth, Å", "its kinetic energy, eV", "its nearest atom, Å", "the slab's kinetic energy, eV", "the potential energy, eV"], "rows": [[0.8, -3.11, 50.0, "F 3.22", 0.0, 0.0], [5.0, -2.46, 49.86, "F 2.59", 0.0, 0.14], [9.2, -1.82, 48.21, "F 1.99", 0.03, 1.73], [13.6, -1.17, 38.53, "F 1.52", 1.61, 9.86], [16.6, -0.8, 28.9, "F 1.45", 7.24, 13.89], [18.9, -0.56, 25.23, "F 1.57", 12.44, 12.31], [24.6, -0.02, 24.58, "F 2.21", 20.52, 4.81], [31.2, 0.58, 24.63, "O 2.63", 19.09, 6.26], [67.4, 3.73, 17.23, "O 1.87", 13.66, 19.07], [187.8, 3.1, 2.93, "O 2.17", 16.8, 22.63], [421.1, 2.49, 0.06, "O 2.90", 11.29, 13.65], [670.5, 0.66, 0.17, "F 2.53", 5.81, 8.69]]}}, "the_hardest_collision": {"about": "The step with the greatest force on the projectile, before anything had left. Its potential energy counts from the slab at rest and the projectile far away, and is a single point in each method on r²SCAN's structures.", "fs": 16.6, "depth_Å": -0.8, "nearest_atom": "F", "distance_Å": 1.45, "r²SCAN_force_eV_per_Å": 40.9, "the_projectile's_kinetic_energy_eV": 28.9, "potential_energy_eV": {"r²SCAN": 13.89, "r²SCAN+rVV10": 13.82, "PBEsol": 13.34, "RPBE": 14.16}, "the_methods'_spread": "0.82 eV, which is 2% of the impact's energy"}, "afterwards": {"about": "The slab was relaxed in r²SCAN to forces of 0.07 eV/Å, which can leave a few tenths of an eV of strain. The lasting energy is that of this slab over the untouched slab's and the free projectile's. The other methods' are single points on r²SCAN's structures.", "lasting_energy_eV (negative is downhill)": {"r²SCAN": 2.98, "r²SCAN+rVV10": 2.96, "PBEsol": 2.96, "RPBE": 2.54}, "methods_on_its_sign": "they agree", "starting_places_with_no_like_atom_within_1_Å": "1 Si, 1 O and 1 F", "the_projectile's_place": "-0.46 1.94 -0.18", "the_furthest_moves_of_over_1_Å": ["F from 0.75 -0.30 0.00 to 6.60 -1.39 -1.37", "O from 2.37 -1.93 -1.17 to 1.77 -1.30 -0.34", "Si from 3.96 -2.04 -1.49 to 5.07 -1.80 -1.42"]}, "starting_structure": {"about": "36 atoms at and beneath the first contact, relaxed in r²SCAN. All places are in Cartesian Å, with x and y from the aim, and z from the host's top. The line of flight crosses x = y = 0 at z = 2.78.", "cell": [[11.864, 12.041, 0.0], [-12.232, 12.041, 0.0], [0.0, 0.0, 24.7]], "r²SCAN_gap_on_these_k-points_eV": 6.52, "atoms": ["F -3.59 3.65 0.84", "F 0.75 -0.30 0.00", "F 4.78 -1.72 -0.19", "Si -4.19 4.35 -0.43", "F -0.64 5.30 -0.51", "O 2.37 -1.93 -1.17", "O -1.39 -4.40 -1.22", "O 4.14 4.32 -1.27", "Si 0.98 -1.10 -1.33", "F 4.29 1.75 -1.39", "Si 3.96 -2.04 -1.49", "O -0.31 -2.05 -1.55", "O -4.31 3.28 -1.64", "O 4.48 -3.49 -2.00", "Si 4.22 3.05 -2.26", "Si -1.16 -3.21 -2.29", "O 1.02 -0.03 -2.56", "O 4.37 -1.00 -2.65", "O -2.60 -2.65 -2.78", "O 2.85 2.94 -3.13", "O 0.71 4.56 -3.39", "O -4.44 1.48 -3.55", "O -0.32 -3.74 -3.60", "Si -3.91 -2.65 -3.73", "O -4.45 -1.12 -3.79", "O 2.22 -4.62 -3.85", "O 1.68 -2.10 -3.90", "Si 1.45 -0.50 -4.05", "Si 2.08 4.00 -4.07", "Si 4.25 -0.62 -4.21", "Si 1.11 -3.54 -4.33", "O 2.86 0.19 -4.44", "O -1.59 3.70 -4.56", "O 0.40 -0.30 -5.23", "O -1.72 0.75 -6.07", "Si -0.72 -0.48 -6.39"]}, "notes_on_the_results": {"doubts": ["The total energy rose by up to 1.69 eV (3% of the impact's energy).", "The run reached its limit of time at 700 fs, while an atom was still fast or loose or might rebound, so more might yet have happened."]}, "run_times": ["r²SCAN relaxation in VASP, 2 runs (190 atoms): 3,731 to 4,796 s each on 32 vCPUs (AMD EPYC, Intel Xeon).", "single points of a free atom or molecule in VASP, in several spin states (r²SCAN) (1 atoms): 32 s on 16 vCPUs (AMD EPYC).", "a leg of a r²SCAN trajectory in VASP, 6 runs (191 atoms): 6,036 to 7,501 s each on 32 vCPUs (AMD EPYC, Intel Xeon).", "single points in VASP (r²SCAN, r²SCAN+rVV10, PBEsol, RPBE), 3 runs (190 to 191 atoms): 614 to 1,447 s each on 32 vCPUs (AMD EPYC).", "single points of a free atom or molecule in VASP, in several spin states (r²SCAN, r²SCAN+rVV10, PBEsol, RPBE) (1 atoms): 54 s on 16 vCPUs (AMD EPYC).", "r²SCAN relaxation in VASP, after an impact (191 atoms): 7,865 s on 32 vCPUs (AMD EPYC).", "r²SCAN single point in VASP, with Bader's charges by critic2 (190 atoms): 680 s on 32 vCPUs (AMD EPYC)."]}